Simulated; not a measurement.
{"title": "Diffusion of Ta through Ti₅Si₃, as an interstitial", "series": ["Guests in Ti₅Si₃, between the sites", "Ta in silicides, between the sites"], "method": "Plane-wave PAW DFT in our DFT code, in a neutral periodic cell of the ideal crystal, of fixed size, at 0 K, with no zero-point energy or spin–orbit coupling. The learned potential PET-OMat-S 1.0 proposed starting structures, and gives none of the values. r²SCAN relaxed them with quicker settings: a 2×2×2 k-mesh, a smearing of 0.2 eV, coarser grids, larger cores for a host's late metals, and plane waves that fade out around 390 eV. r²SCAN's energies are single points at those structures, on a 5×5×5 mesh (interpolated from a coarser one) with that cutoff at 390 eV and a search for lower electronic and magnetic states, and are extrapolated from a smearing of 0.1 eV to none. PBEsol, RPBE and optB86b-vdW gave single points on the coarse mesh, with spin only where r²SCAN has moments and with those structures stretched to each one's own lattice, and take r²SCAN's correction for the mesh. Tantalum has 13 valence electrons.", "search": "The potential found 18 forms and tried 94 paths between them. r²SCAN then made 29 relaxations, screened the saddles that could matter by single points, and made 12 climbing-image elastic bands, from bent starts. No saddle's vibrations were calculated. The search lets the guest push out a host atom that stays near, but adds no other defect to the ideal crystal. This is diffusion through the perfect lattice, while in a real film grain boundaries are often much faster.", "definitions": "The migration barrier is the highest saddle of the lowest path found on which the guest can travel without end, over the defect's lowest form. The highest saddle over the guest's own element is the solution energy plus the barrier. The guest comes from body-centred cubic Ta. A relaxation volume is by how much the defect would swell the crystal at a fixed shape (which the bulk modulus also assumes), and directions are on the conventional cell's three axes.", "known_errors": "Interstitials' barriers in compounds haven't been checked against measurements. In tests, a final mesh 1.6 times as dense moved 9 barriers by 0.01 eV on average (0.4% of their size, and 0.03 eV at most), and 21 vacancies' formation energies by 0.03 eV on average (1.4% of their size, and 0.13 eV at most). Cells of twice the size moved 14 barriers by 0.09 eV on average (3.0% of their size, and 0.39 eV at most), and 12 vacancies' formation energies by 0.07 eV on average (2.3% of their size, and 0.29 eV at most). VASP in our DFT code's place moved 7 barriers by 0.01 eV on average (0.3% of their size, and 0.02 eV at most), and 4 vacancies' formation energies by 0.01 eV on average (0.3% of their size, and 0.02 eV at most). The search can miss a lower path or form. Of 53 routes that a test searched again, twice as hard and with other potentials, 4 ended with a saddle or a resting form over 0.1 eV lower, and 2 with one that much higher, by up to 23% of the barrier. ", "host": {"name": "Ti₅Si₃", "structure": "Mn₅Si₃ type", "space_group": "P6_3/mcm (193)", "r²SCAN lattice constants, Å": [7.444, 7.444, 5.113], "r²SCAN bulk modulus, GPa": 148, "supercell": "144 sites, at least 12.89 Å from their images", "formation energy, eV per atom": {"r²SCAN": -0.81, "PBEsol": -0.84, "RPBE": -0.75, "optB86b-vdW": -0.78}, "r²SCAN chemical potentials, in eV from the pure elements'": {"Ti-rich": {"Ti": 0.0, "Si": -2.17}, "Si-rich": {"Ti": -1.3, "Si": 0.0}}}, "values": {"migration barrier, eV": {"r²SCAN": 1.17, "PBEsol": 1.09, "RPBE": 1.17, "optB86b-vdW": 1.02}, "solution energy, eV": {"r²SCAN": 3.05, "PBEsol": 2.76, "RPBE": 2.87, "optB86b-vdW": 2.75}, "highest saddle over the guest's own element, eV": {"r²SCAN": 4.22, "PBEsol": 3.85, "RPBE": 4.04, "optB86b-vdW": 3.77}, "directions": "That barrier is for travel along [0 0 1] or any equivalent.", "migration barrier in all three dimensions (an upper bound), eV": {"r²SCAN": 3.35, "PBEsol": 3.45, "RPBE": 3.08, "optB86b-vdW": 3.3}, "with the guest never resting on a host atom's site": {"lowest such form over the lowest of all, eV": {"r²SCAN": 0.43, "PBEsol": 0.45, "RPBE": 0.45, "optB86b-vdW": 0.34}, "migration barrier from that form, eV": {"r²SCAN": 0.74, "PBEsol": 0.64, "RPBE": 0.73, "optB86b-vdW": 0.68}}, "agreement": "r²SCAN, PBEsol, RPBE and optB86b-vdW put the migration barrier from 1.02 to 1.17 eV, a spread of 13% of r²SCAN's value."}, "rates": {"about": "Each is log₁₀ of a rate in s⁻¹, as ν exp(−E/kT) with that functional's energy. ν is 3.5 THz, the frequency in a sine-shaped well of the limiting hop's r²SCAN height, length and mass. That leaves out the entropy and the number of equivalent hops, which can add two or more decades, and an error of 0.1 eV is 0.75 decades at 400 °C.", "one interstitial's passages over the highest saddle": {"100 °C": {"r²SCAN": -3.2, "PBEsol": -2.1, "RPBE": -3.3, "optB86b-vdW": -1.3}, "400 °C": {"r²SCAN": 3.8, "PBEsol": 4.4, "RPBE": 3.8, "optB86b-vdW": 4.9}, "800 °C": {"r²SCAN": 7.1, "PBEsol": 7.4, "RPBE": 7.0, "optB86b-vdW": 7.7}}}, "the lowest form, in r²SCAN": {"form": "The guest is on a site of Ti, 0.05 Å from its centre. An atom of Ti (3.2 Å from the guest) lies off the sites, 2.09 Å from an atom of Ti.", "guest's nearest atoms' distances, Å": {"Si": [2.59, 2.59, 2.69, 2.75, 2.8], "Ti": [3.11, 3.11, 3.16, 3.16, 3.16, 3.18, 3.18, 3.19, 3.19, 3.2, 3.2]}, "guest's moment, μB": 0.0, "relaxation volume, Å³": 13.6, "atoms around the guest (x y z from it, Å)": "Si -0.37 2.57 0.08; Si -0.37 -2.57 0.08; Si 2.69 0.00 0.05; Si 1.12 0.00 -2.51; Si 1.08 0.00 2.58; Ti 1.89 2.16 -1.22; Ti 1.89 -2.16 -1.22; Ti 1.89 2.15 1.33; Ti 1.89 -2.15 1.33; Ti -2.00 0.00 -2.45; Ti -0.68 -1.83 -2.50; Ti -0.68 1.84 -2.50; Ti -0.91 -1.61 2.60; Ti -0.91 1.61 2.60; Ti -2.76 1.61 0.03; Ti -2.77 -1.61 0.03"}, "the highest saddle, in r²SCAN": {"on a hop in which": "the guest moves 1.28 Å", "guest's nearest atoms' distances, Å": {"Ti": [2.34, 2.34, 2.35, 2.77, 2.78, 2.78], "Si": [2.9, 2.92, 2.92]}, "guest's moment, μB": 0.0, "relaxation volume, Å³": 19.0, "atoms around the guest (x y z from it, Å)": "Ti 1.15 1.96 -0.57; Ti -2.27 -0.02 -0.57; Ti 1.14 -1.98 -0.58; Ti -0.93 1.62 2.05; Ti 1.88 -0.01 2.05; Ti -0.93 -1.63 2.05; Si -1.43 2.47 -0.52; Si 2.87 -0.01 -0.52; Si -1.43 -2.49 -0.52"}, "path": {"about": "Energies here are r²SCAN's with the quicker settings, over form A, which is the lowest with the final ones. These hops can be repeated without end, and each round advances the guest by 2.56 Å along [0 0 1] on average.", "forms": {"A": {"energy, eV": 0.0, "form": "The guest is on a site of Ti, 0.05 Å from its centre. An atom of Ti (3.2 Å from the guest) lies off the sites, 2.09 Å from an atom of Ti."}, "B": {"energy, eV": 0.39, "form": "The guest lies off the sites, 2.26 Å from the nearest."}, "C": {"energy, eV": 1.02, "form": "The guest lies off the sites, 1.86 Å from the nearest."}}, "hops": [{"from": "B", "to": "C", "in which": "the guest moves 1.28 Å", "top, eV": 1.16}, {"from": "C", "to": "B", "in which": "the guest moves 1.28 Å", "top, eV": 1.16}]}, "run_times": ["r²SCAN relaxation of the perfect supercell, in our DFT code (144 atoms): 132 s on 16 vCPUs (AMD EPYC).", "r²SCAN single points at the full cutoff, on the fine mesh with a search for lower electronic states, and on the coarse mesh, in our DFT code, 12 runs (144 to 145 atoms): 1,320 to 8,604 s each on 32 vCPUs (AMD EPYC, Intel Xeon).", "single points in PBEsol, RPBE, optB86b-vdW, in our DFT code, 2 runs (144 to 145 atoms): 230 to 6,708 s each on 8 vCPUs (AMD EPYC, Intel Xeon).", "relaxations of a reference crystal or molecule in each functional, in our DFT code, 8 runs (1 to 16 atoms): 5 to 34 s each on 8 vCPUs (AMD EPYC).", "a search for forms and paths with the learned potential PET-OMat-S 1.0, which only proposes structures, 2 runs (145 atoms): 1,892 to 2,600 s each on 8 vCPUs (AMD EPYC).", "a stretch of the search for the lowest path, which is many r²SCAN relaxations and elastic bands, in our DFT code, 8 runs (145 atoms): 7 to 5,146 s each on 16 vCPUs (AMD EPYC, Intel Xeon)."]}